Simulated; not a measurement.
{"material": "amorphous Ge₃₀Te₇₀", "family": "chalcogenide glasses", "design": {"Ge": 30, "As": 0, "Sb": 0, "Si": 0, "Ga": 0, "chalcogens": {"Te": 100}}, "nominal_atomic_percent": {"Ge": 30, "Te": 70.0}, "method": "One small cell of this glass, which a learned potential quenched from the melt. r²SCAN-D3 in the DFT code relaxed the atoms without spin, in a cell whose volume the potential had set, and HSE06 was run on the result. A gap lies between a cell's highest filled and lowest empty levels at Γ. The gap without tail states leaves about four orbitals per hundred atoms out of each band. The formation energy is from the elements' crystals, with no correction. The quench is many orders of magnitude faster than any real melt's, and the glass has no hydrogen or pores, so a deposited film may be denser or lighter. This composition may crystallise or unmix when it is really melted. In tests r²SCAN-D3 lowered the potential's resting cells by 20 to 75 meV/atom, so the potential's structures are approximate.", "check_against_measurements": "None of these values has been checked against measurements.", "atoms_in_the_cell": {"Ge": 24, "Te": 56}, "shows_crystalline_order": false, "formation_energy_ev_per_atom": 0.059, "r2scan_gap_ev": 0.34, "r2scan_gap_without_tail_states_ev": 0.825, "hse06_gap_ev": 0.517, "hse06_gap_without_tail_states_ev": 1.121, "relaxation": {"converged": true, "steps": 12, "energy_change_ev": -2.032, "largest_force_left_ev_per_angstrom": 0.047}, "structure_from_the_learned_potential": {"cubic_cell_side_angstrom": 14.069, "positions_angstrom": {"Ge": [[4.347, 11.563, 13.545], [4.513, 8.533, 12.016], [11.469, 7.361, 5.194], [11.491, 6.231, 1.611], [3.367, 10.741, 7.544], [4.848, 4.99, 3.499], [11.347, 8.065, 8.997], [8.052, 1.095, 13.133], [6.435, 10.885, 9.85], [9.171, 0.8, 6.435], [8.339, 5.856, 4.659], [11.899, 5.678, 12.226], [11.819, 3.992, 8.472], [2.383, 3.122, 5.684], [8.064, 12.816, 8.958], [2.369, 3.263, 1.802], [3.34, 5.6, 9.568], [9.582, 0.496, 2.361], [4.607, 1.251, 13.767], [12.274, 12.593, 0.752], [0.504, 8.758, 6.263], [4.531, 4.879, 12.95], [10.85, 11.328, 11.145], [7.269, 6.441, 10.552]], "Te": [[5.598, 9.995, 6.415], [0.161, 13.457, 11.488], [7.243, 1.252, 8.26], [0.738, 9.552, 13.747], [0.607, 1.284, 4.785], [6.862, 4.674, 6.54], [4.205, 13.43, 1.397], [3.345, 1.83, 7.842], [11.486, 3.384, 10.992], [8.094, 13.106, 0.82], [3.113, 5.815, 1.693], [0.241, 4.699, 7.754], [3.582, 9.428, 0.895], [7.082, 5.822, 2.405], [9.345, 12.276, 6.715], [2.549, 10.955, 11.573], [12.256, 0.718, 13.375], [14.013, 3.062, 2.78], [5.208, 0.199, 6.524], [8.756, 8.426, 5.319], [9.835, 6.455, 13.666], [13.16, 7.52, 10.805], [1.939, 8.719, 8.398], [4.505, 5.954, 5.908], [6.707, 10.782, 12.519], [4.048, 12.353, 9.541], [2.342, 2.455, 13.334], [11.986, 8.715, 2.703], [11.018, 10.615, 13.655], [6.463, 2.895, 0.5], [6.095, 9.627, 2.31], [0.708, 7.839, 2.529], [10.444, 2.426, 0.79], [1.934, 12.431, 6.165], [5.571, 11.633, 4.175], [13.106, 11.595, 9.827], [1.494, 3.49, 9.932], [9.091, 9.571, 2.777], [5.485, 8.188, 9.404], [11.509, 1.855, 6.935], [0.364, 6.421, 5.035], [2.512, 6.607, 11.965], [9.358, 9.41, 10.11], [6.431, 6.906, 13.133], [13.514, 5.208, 0.204], [8.085, 1.588, 4.183], [9.772, 13.685, 10.785], [5.572, 4.234, 10.411], [4.224, 2.376, 3.577], [5.803, 0.434, 11.648], [12.193, 9.644, 6.966], [1.418, 10.354, 4.411], [10.181, 5.968, 7.894], [11.525, 13.088, 3.216], [10.708, 4.842, 3.821], [0.687, 11.915, 1.098]]}}, "structure_relaxed_by_dft": {"cubic_cell_side_angstrom": 14.069, "positions_angstrom": {"Ge": [[4.059, 11.369, 13.864], [4.414, 8.468, 12.394], [11.491, 7.348, 5.05], [11.563, 6.372, 1.45], [3.495, 10.722, 7.816], [4.782, 4.821, 3.596], [11.494, 8.133, 8.954], [8.242, 1.291, 12.752], [6.467, 10.875, 10.317], [9.218, 1.004, 6.14], [8.273, 6.047, 4.795], [12.037, 5.771, 12.091], [11.754, 3.988, 8.396], [2.075, 2.866, 5.484], [8.272, 12.722, 8.528], [2.31, 3.114, 1.775], [3.003, 5.397, 9.834], [9.509, 0.769, 2.105], [4.868, 1.118, 13.742], [12.125, 12.779, 0.499], [0.584, 8.771, 6.448], [4.692, 4.686, 13.135], [11.0, 11.549, 10.85], [7.12, 6.312, 10.672]], "Te": [[5.823, 10.154, 6.728], [0.4, 13.265, 11.676], [7.443, 1.337, 8.099], [0.473, 9.515, 13.808], [0.723, 0.777, 4.405], [6.757, 5.324, 6.845], [4.075, 13.391, 1.419], [3.196, 1.777, 7.744], [11.059, 3.637, 10.87], [8.06, 13.418, 0.537], [3.186, 5.61, 1.727], [0.261, 4.068, 7.932], [3.398, 9.465, 1.472], [6.912, 5.91, 2.606], [9.774, 12.577, 6.187], [2.36, 10.567, 11.873], [12.382, 0.855, 13.105], [13.94, 2.678, 2.613], [5.264, 0.381, 6.634], [8.859, 8.646, 4.935], [9.984, 6.71, 13.438], [13.447, 7.372, 10.525], [2.256, 8.468, 8.387], [4.246, 5.974, 5.874], [6.447, 10.695, 13.044], [4.089, 12.192, 9.883], [2.513, 2.236, 13.336], [12.102, 8.788, 2.562], [10.896, 10.812, 13.327], [6.508, 2.984, 0.454], [5.877, 9.633, 2.689], [0.616, 7.577, 2.777], [10.605, 2.656, 0.701], [1.919, 12.316, 6.54], [5.726, 11.714, 4.46], [13.343, 11.774, 9.651], [1.251, 3.416, 10.46], [9.082, 8.751, 2.208], [5.371, 8.3, 9.843], [11.56, 1.899, 6.894], [0.278, 6.399, 5.274], [2.475, 6.546, 12.235], [9.476, 9.625, 9.804], [6.46, 6.779, 13.305], [13.617, 5.336, 0.072], [8.105, 1.95, 3.998], [9.839, 13.853, 10.431], [5.372, 4.181, 10.482], [4.075, 2.198, 3.589], [5.871, 0.471, 11.469], [12.282, 9.726, 7.032], [1.45, 10.373, 4.615], [10.416, 6.115, 7.543], [11.321, 13.175, 2.949], [10.675, 5.039, 3.682], [0.399, 11.824, 1.196]]}}, "run_times": ["a learned potential's quench at 0.5 K/ps in LAMMPS, 4 melts to a run, 4 runs (400 atoms): 4,807 to 5,590 s each on 4 vCPUs (AMD EPYC).", "a learned potential's quench of 6 small cells in LAMMPS (80 atoms): 298 s on 4 vCPUs (AMD EPYC).", "r²SCAN-D3 relaxation, 6 runs (80 atoms): 121 to 449 s each on 16 vCPUs (AMD EPYC, Intel Xeon).", "r²SCAN-D3 single point, 6 runs (80 atoms): 13 to 29 s each on 16 vCPUs (AMD EPYC, Intel Xeon).", "HSE06 single point, 6 runs (80 atoms): 31 to 78 s each on 16 vCPUs (AMD EPYC, Intel Xeon)."]}